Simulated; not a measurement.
{"series": "Adsorption of ethyl compounds, EtX, on bare C54-TiSi₂(001)", "what_changes": "the head group X", "about": "These values are gathered from the members' own records, and the series may have further members that aren't given here. A pair of members is compared in the methods that have both. The methods disagree on it if two put it in opposite orders, each by more than any stated margin, and it's otherwise too close to tell if one is within that margin. Signs are counted likewise. A percentage is null where the mean size is within the margin. Agreement between methods doesn't show that they're right.", "quantities": [{"quantity": "adsorption energy, in eV", "methods_and_checks": ["Plane-wave PAW DFT, with one adsorbate in a periodic slab's cell. A learned potential proposed the poses, r²SCAN+rVV10 relaxed the best, and the other functionals took its lowest structure, which they relaxed again on metals and left as it was elsewhere, so another form may be lower in them. Each value is for the lowest structure found in which the adsorbate stays whole, counted from the clean slab and the free adsorbate, and is negative for binding. A member that reacted in every start, or in effect in its lowest structure, is missing. Reactions weren't searched for and no barrier was calculated, so a member with no remark on a lower product may be only metastable too. Members can also differ in their cell, as each one's coverage shows, and unlike surfaces in their slab's thickness and in how fully they're ended."], "members": [{"member": "C2H6", "note": "0.6 per nm²; C bonded to the surface's Ti at 2.74 Å; counted from a metastable form of the clean slab; its class is unchecked against measurements", "r²SCAN+rVV10": -0.43, "rev-vdW-DF2": -0.4, "RPBE": -0.02}, {"member": "EtNH2", "note": "0.6 per nm²; N bonded to the surface's Ti at 2.24 Å; counted from a metastable form of the clean slab; its class is unchecked against measurements", "r²SCAN+rVV10": -1.55, "rev-vdW-DF2": -1.47}, {"member": "EtOH", "note": "0.6 per nm²; O bonded to the surface's Ti at 2.13 Å; counted from a metastable form of the clean slab; its class is unchecked against measurements", "r²SCAN+rVV10": -1.24, "rev-vdW-DF2": -1.15}, {"member": "EtSH", "note": "0.6 per nm²; S bonded to the surface's Ti at 2.56 Å; counted from a metastable form of the clean slab; its class is unchecked against measurements", "r²SCAN+rVV10": -1.21, "rev-vdW-DF2": -1.17}, {"member": "EtCOOH", "note": "0.6 per nm²; O bonded to the surface's Ti at 2.14 Å, with 2 Si–Si bonds of the slab opened; counted from a metastable form of the clean slab; its class is unchecked against measurements; its own record has a doubt", "r²SCAN+rVV10": -2.21, "rev-vdW-DF2": -2.05, "optB88-vdW": -2.1}], "agreement": {"margin": 0.05, "all methods": {"on_each_member's_sign": {"agree": 4, "disagree": 0, "too_close_to_tell": 1}, "on_each_pair's_order": {"agree": 9, "disagree": 0, "too_close_to_tell": 1}}, "rev-vdW-DF2 against r²SCAN+rVV10": {"on_each_member's_sign": {"agree": 5, "disagree": 0}, "on_each_pair's_order": {"agree": 9, "disagree": 0, "too_close_to_tell": 1}, "mean_difference": 0.08, "mean_absolute_difference_as_percent_of_the_mean_size": 6.0, "mean_absolute_difference_in_changes_between_members_as_percent_of_their_mean_size": 7.9}}}]}